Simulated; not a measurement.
{"formula": "RaAl2O(BO3)2", "space_group": "R32", "property": "effective masses", "method": {"name": "r²SCAN without spin–orbit coupling or phonons, as the bare bands' conductivity masses, averaged over each edge's carriers at 300 K", "program": "The DFT code and BoltzTraP2 26.3.1", "known_error": "In our tests against HSE06 with spin–orbit coupling, r²SCAN's mean masses were 8% off for the electrons of 12 semiconductors and 13% off for the holes of nine, which were mostly too light."}, "notes": ["A carrier's mass is the harmonic mean over directions.", "The distance to the next band is the least at one k-point, among the states within 0.1 eV of the edge.", "Values are capped at 50 mₑ. A heavier mass is only rough, and the interpolation's noise can make it far too light.", "The remaining notes are on the crystal's structure and ground state.", "Nearly all the compounds of Ra from which the hull is built are copies of like elements' compounds, so a missing competing phase is likelier than usual.", "The gap in r²SCAN is typically 20 to 30% too narrow, by our tests."], "structure": {"cell": {"a": 5.085, "c": 24.613}, "sites": [["Ra", "3a", 0, 0, 0], ["Al", "6c", 0, 0, 0.4317], ["B", "6c", 0, 0, 0.2628], ["O", "3b", 0, 0, 0.5], ["O", "18f", 0.0256, 0.5481, 0.9326]], "relaxed_in": "r²SCAN", "starting_structure": "a guess, made by putting other elements into another crystal's structure, with its cell estimated from like compounds, by learned potentials and a fit to DFT's volumes"}, "values": {"electron_mass_mₑ": 0.51, "electron_masses_by_direction_mₑ": {"in the ab plane": 0.53, "along c": 0.49}, "electron_density_of_states_mass_mₑ": 0.51, "effective_density_of_conduction_states_at_300_K_per_cm3": 9.1e+18, "conduction_bottom_at": "Γ", "distance_to_the_next_conduction_band_eV": 1.59, "hole_mass_mₑ": 2.3, "hole_masses_by_direction_mₑ": {"in the ab plane": 1.6, "along c": "over 50"}, "hole_density_of_states_mass_mₑ": 3.7, "effective_density_of_valence_states_at_300_K_per_cm3": 1.8e+20, "valence_top_at": "Γ", "distance_to_the_next_valence_band_eV": 0.11}, "ground_state": {"method": "r²SCAN", "program": "dft", "energy_above_hull_meV_per_atom": 16, "magnetic_order": "none"}, "notes_on_the_results": {"notes": ["Holes, whose edge lies at Γ: 1.57 mₑ in the ab plane and 85 along c, with a harmonic mean of 2.33. Their density-of-states mass, with all bands and valleys, is 3.68 mₑ. At the edge's own wavevector, the next band lies 0.17 eV lower. Among the states within 0.1 eV of the edge, that vertical distance falls to about 0.11 eV."]}, "run_times": {"this_property": ["r²SCAN single point with band energies, 5 runs (12 atoms, 49 k-points): from 12 s (bands at 1 k-point) to 20 s (bands at 98 k-points) on 4 vCPUs (Intel Xeon), summing to 76 s.", "r²SCAN single point with band energies, 2 runs (12 atoms, 49 k-points, bands at 320 k-points): 11 to 22 s each on 16 vCPUs.", "BoltzTraP2, band interpolation and Boltzmann transport (12 atoms, 5 bands, 215 irreducible k-points): 9 s on 4 vCPUs (AMD EPYC).", "Together these used 14 vCPU-minutes."]}}